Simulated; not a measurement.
{"material": "P6₃/mmc InSe(0001) on Pnma TcP₃(100)", "family": "junctions of semiconductors and insulators", "design": {"substrate": "TcP3", "film": "InSe", "fit": 1}, "method": "One abrupt interface between two stoichiometric slabs in vacuum, at 0 K, with the film strained to the substrate. Indices are on the axes of each space group's standard setting. Each crystal was relaxed beforehand in r²SCAN+rVV10 in VASP. The learned potential PET-MAD ranked its faces and endings, and with D3 chose the arrangement, and but for magnetic metals and some other magnets set the film's thinning and inner displacements and each slab's far face, which DFT holds as they are. r²SCAN+rVV10 in our DFT code (PAW, 480 eV, dipole correction) relaxed up to 6 Å on each side of the interface, and the same atoms of each slab alone, for up to three pairs of endings. The values are those of the pair with the highest work of separation less the cost of its two cuts, which is the potential's less what the bare slabs gain in DFT. Band edges are those of the unstrained bulk crystals in HSE06, plus any spin–orbit shift from r²SCAN in VASP, lined up by the atoms' potentials in each slab's middle, and followed to the interface along any field there.", "check_against_measurements": {"summary": "The valence offsets were compared with published measurements on 103 pairs, whatever face was measured, and the conduction offsets on 40, many of them derived from measured gaps. They were 0.91 and 0.93 eV off (root mean square). Half of the valence offsets were within 0.38 eV, but 19 missed by over 1 eV, and the worst by 3.9 eV. Sorted afterwards, those with a face that is said to be made neutral by a partly filled plane, or with a warning of a field, did no better than predicting no change, and those with a gap of over 6 eV were about 1.2 eV off. The work and the dipole are unchecked. About a fifth of the library was added after this comparison: most of its magnets, ordered alloys and semimetals, every crystal of over 24 atoms, and those with Pr, Nd or a noble gas.", "properties": {"valence offset": {"bar": "missed, with a mean error in a change of 0.92 eV, against a bar of 0.35 and 1.76 for predicting no change", "least_change_taken_as_resolved": "0.95 eV"}, "conduction offset": {"bar": "missed, with a mean error in a change of 0.70 eV, against a bar of 0.35 and 1.42 for predicting no change", "least_change_taken_as_resolved": "0.95 eV"}}}, "warnings": ["Nothing tests whether the two crystals would react, or whether this interface could be grown. Other faces, endings or oxygen contents can give very different values."], "substrate": {"formula": "TcP3", "space_group": "Pnma", "lattice_lengths_A": [15.343, 3.106, 5.129], "face": "(100)", "cells_in_the_ending": 1, "outer_planes_before_relaxing": "P, Tc at 0.9 Å, P at 1.4 Å, P at 3.0 Å", "hse06_gap_eV": 0.95, "r2scan_rvv10_gap_without_spin_orbit_coupling_eV": 0.52, "spin_orbit_coupling_included": true, "bare_ionisation_energy_eV": 5.55, "bare_electron_affinity_eV": 4.6}, "film": {"formula": "InSe", "space_group": "P6_3/mmc", "lattice_lengths_A": [4.026, 4.026, 16.911], "face": "(0001)", "cells_in_the_ending": 1, "outer_planes_before_relaxing": "Se, In at 1.3 Å", "note": "The lattice lengths are the unstrained crystal's, and the bare levels the strained film's.", "hse06_gap_eV": 1.12, "r2scan_rvv10_gap_without_spin_orbit_coupling_eV": 0.81, "spin_orbit_coupling_included": true, "bare_ionisation_energy_eV": 5.67, "bare_electron_affinity_eV": 4.54}, "fit": "7 cells of InSe(0001) on 6 of TcP₃(100), with [1-540] along [001], in 95.6 Å² and 228 atoms; the film is strained by +1.0% and −3.7% in the plane and +0.9% along its normal", "values": {"valence_offset_eV": -0.2, "conduction_offset_eV": -0.03, "work_of_separation_J_per_m2": 0.26, "shortest_distance_across_A": 3.23, "interface_dipole_eV": -0.08, "alignment": "between types I and II, as the two conduction edges are nearly level"}, "standard_errors": {}, "definitions": {"valence_offset_eV": "The film's valence edge less the substrate's.", "conduction_offset_eV": "The film's conduction edge less the substrate's.", "work_of_separation_J_per_m2": "The energy to part the interface into two relaxed slabs, with the film still strained.", "shortest_distance_across_A": "The shortest distance between an atom of the substrate and one of the film.", "interface_dipole_eV": "How far joining raises the film's levels against the substrate's, from where a common vacuum level puts them."}, "search": ["the learned potential PET-MAD, with D3's dispersion, relaxed 32 placings, and has a work of separation of 0.30 J/m² for this one", "TcP₃ ends, before relaxing and in one cell of its face, in P, Tc at 0.9 Å, P at 1.4 Å, P at 3.0 Å", "InSe ends, before relaxing and in one cell of its face, in Se, In at 1.3 Å"], "other_endings": [], "bonding": "shortest distance across 3.23 Å (Se–P, the film's atom first); contacts within 1.17 times their covalent radii and 0.7 Å of both atoms' shortest: none", "structure": {"cell_A": [[0.0, 10.259, 0.0], [-9.317, -5.129, 0.0], [0.0, 0.0, 60.48]], "symbols": "P Tc P P P P Tc P P Tc P P P P Tc P P Tc P P P P Tc P P Tc P P P P Tc P P Tc P P P P Tc P P Tc P P P P Tc P P Tc P P P P Tc P P Tc P P P P Tc P P Tc P P P P Tc P P Tc P P P P Tc P P Tc P P P P Tc P P Tc P P P P Tc P P Tc P P P P Tc P P Tc P P P P Tc P P Tc P P P P Tc P P Tc P P P P Tc P P Tc P P P P Tc P P Tc P P P P Tc P Se In In Se Se In In Se Se In In Se Se In In Se Se In In Se Se In In Se Se In In Se Se In In Se Se In In Se Se In In Se Se In In Se Se In In Se Se In In Se Se In In Se Se In In Se Se In In Se Se In In Se Se In In Se Se In In Se Se In In Se Se In In Se", "substrate_atoms": 144, "positions_from_the_learned_potential_A": [[-3.89, 2.45, 6.8], [-5.44, 0.88, 7.7], [-3.89, 4.25, 8.01], [-5.44, 1.86, 9.69], [-3.88, 3.37, 10.06], [-5.43, 0.92, 11.69], [-3.88, 4.36, 12.18], [-5.43, 2.68, 13.04], [-3.88, 0.11, 14.37], [-5.43, 1.8, 15.24], [-3.88, 3.48, 15.73], [-5.43, 0.75, 17.35], [-3.88, 4.38, 17.73], [-5.43, 1.64, 19.36], [-3.88, 3.33, 19.85], [-5.43, 5.02, 20.71], [-3.88, 2.45, 22.04], [-5.43, 0.77, 22.91], [-3.88, 4.21, 23.38], [-5.43, 1.76, 25.02], [-3.88, 3.27, 25.38], [-5.45, 0.87, 27.05], [-3.88, 4.25, 27.36], [-5.44, 2.68, 28.27], [-3.89, 7.58, 6.8], [-5.44, 6.01, 7.7], [-3.89, -0.88, 8.01], [-5.44, 6.98, 9.69], [-3.88, -1.76, 10.06], [-5.43, 6.05, 11.69], [-3.88, -0.77, 12.18], [-5.43, -2.45, 13.04], [-3.88, 5.24, 14.37], [-5.43, 6.93, 15.24], [-3.88, -1.64, 15.73], [-5.43, 5.88, 17.35], [-3.88, -0.75, 17.73], [-5.43, 6.77, 19.36], [-3.88, -1.8, 19.85], [-5.43, -0.11, 20.71], [-3.88, 7.58, 22.04], [-5.43, 5.89, 22.91], [-3.88, -0.92, 23.39], [-5.43, 6.89, 25.03], [-3.88, -1.85, 25.39], [-5.45, 6.03, 27.08], [-3.89, -0.89, 27.39], [-5.46, -2.45, 28.34], [-0.79, 2.45, 6.8], [-2.34, 0.88, 7.7], [-0.79, 4.25, 8.01], [-2.33, 1.86, 9.69], [-0.78, 3.37, 10.06], [-2.33, 0.92, 11.69], [-0.78, 4.36, 12.18], [-2.33, 2.68, 13.04], [-0.78, 0.11, 14.37], [-2.33, 1.8, 15.24], [-0.78, 3.48, 15.73], [-2.33, 0.75, 17.35], [-0.78, 4.38, 17.73], [-2.33, 1.64, 19.36], [-0.78, 3.33, 19.85], [-2.33, 5.02, 20.71], [-0.78, 2.45, 22.04], [-2.33, 0.77, 22.91], [-0.77, 4.21, 23.38], [-2.33, 1.76, 25.02], [-0.78, 3.27, 25.38], [-2.33, 0.84, 27.04], [-0.78, 4.25, 27.36], [-2.33, 2.7, 28.2], [-0.79, 7.58, 6.8], [-2.34, 6.01, 7.7], [-0.79, 9.38, 8.01], [-2.33, 6.98, 9.69], [-0.78, 8.5, 10.06], [-2.33, 6.05, 11.69], [-0.78, 9.49, 12.18], [-2.33, 7.81, 13.04], [-0.78, 5.24, 14.37], [-2.33, 6.93, 15.24], [-0.78, 8.61, 15.73], [-2.33, 5.88, 17.35], [-0.78, 9.51, 17.73], [-2.33, 6.77, 19.36], [-0.78, 8.46, 19.85], [-2.33, -0.11, 20.71], [-0.78, 7.58, 22.04], [-2.33, 5.89, 22.91], [-0.77, 9.34, 23.39], [-2.33, 6.9, 25.03], [-0.77, 8.41, 25.39], [-2.34, 6.02, 27.06], [-0.78, 9.36, 27.39], [-2.33, 7.8, 28.32], [-7.0, -2.68, 6.8], [-8.55, -4.25, 7.7], [-7.0, -0.88, 8.01], [-8.54, -3.27, 9.69], [-6.99, -1.76, 10.06], [-8.54, -4.21, 11.69], [-6.99, -0.77, 12.18], [-8.54, -2.45, 13.04], [-6.99, 5.24, 14.37], [-8.54, -3.33, 15.24], [-6.99, -1.64, 15.73], [-8.54, -4.38, 17.35], [-6.99, -0.75, 17.73], [-8.54, -3.48, 19.36], [-6.99, -1.8, 19.85], [-8.54, -0.11, 20.71], [-6.99, -2.68, 22.04], [-8.54, -4.36, 22.91], [-6.99, -0.92, 23.39], [-8.54, -3.38, 25.04], [-6.99, -1.86, 25.39], [-8.54, -4.25, 27.09], [-6.99, -0.89, 27.37], [-8.56, -2.43, 28.3], [-7.0, 2.45, 6.8], [-8.55, 0.88, 7.7], [-7.0, 4.25, 8.01], [-8.54, 1.86, 9.69], [-6.99, 3.37, 10.06], [-8.54, 0.92, 11.69], [-6.99, 4.36, 12.18], [-8.54, 2.68, 13.04], [-6.99, 0.11, 14.37], [-8.54, 1.8, 15.24], [-6.99, 3.48, 15.73], [-8.54, 0.75, 17.35], [-6.99, 4.38, 17.73], [-8.54, 1.64, 19.36], [-6.99, 3.33, 19.85], [-8.54, 5.02, 20.71], [-6.99, 2.45, 22.04], [-8.54, 0.77, 22.91], [-6.99, 4.21, 23.38], [-8.54, 1.77, 25.03], [-6.98, 3.28, 25.38], [-8.53, 0.89, 27.06], [-6.98, 4.25, 27.37], [-8.51, 2.67, 28.32], [-2.12, 2.53, 53.68], [-4.32, 1.84, 52.39], [-4.32, 1.84, 49.6], [-2.12, 2.54, 48.3], [-4.31, 1.85, 45.15], [-2.11, 2.55, 43.85], [-2.12, 2.55, 41.06], [-4.31, 1.85, 39.77], [-2.12, 2.53, 36.62], [-4.32, 1.83, 35.33], [-4.32, 1.81, 32.56], [-2.11, 2.52, 31.31], [-4.78, -0.4, 53.68], [-6.98, -1.09, 52.39], [-6.98, -1.09, 49.6], [-4.78, -0.39, 48.3], [-6.97, -1.08, 45.15], [-4.78, -0.38, 43.85], [-4.78, -0.38, 41.06], [-6.98, -1.08, 39.77], [-4.78, -0.4, 36.62], [-6.98, -1.09, 35.3], [-6.97, -1.09, 32.48], [-4.77, -0.38, 31.18], [-0.79, 9.13, 53.68], [-2.99, 8.43, 52.39], [-2.99, 8.43, 49.6], [-0.79, 9.13, 48.3], [-2.98, 8.44, 45.15], [-0.78, 9.14, 43.85], [-0.79, 9.14, 41.06], [-2.98, 8.44, 39.77], [-0.79, 9.13, 36.62], [-2.99, 8.43, 35.3], [-2.99, 8.42, 32.47], [-0.78, 9.17, 31.22], [-7.45, -3.33, 53.68], [-0.33, 1.1, 52.39], [-0.33, 1.1, 49.6], [-7.45, -3.33, 48.3], [-0.32, 1.11, 45.15], [-7.44, -3.32, 43.85], [-7.44, -3.32, 41.06], [-0.32, 1.11, 39.77], [-7.45, -3.33, 36.62], [-0.32, 1.1, 35.34], [-0.28, 1.1, 32.57], [-7.42, -3.37, 31.25], [-3.45, 6.2, 53.68], [-5.65, 5.5, 52.39], [-5.65, 5.5, 49.6], [-3.45, 6.2, 48.3], [-5.64, 5.51, 45.15], [-3.45, 6.21, 43.85], [-3.45, 6.21, 41.06], [-5.65, 5.51, 39.77], [-3.45, 6.2, 36.62], [-5.65, 5.5, 35.34], [-5.61, 5.51, 32.58], [-3.46, 6.17, 31.19], [-8.78, 0.33, 53.68], [-1.66, 4.77, 52.39], [-1.66, 4.77, 49.6], [-8.78, 0.34, 48.3], [-1.65, 4.78, 45.15], [-8.77, 0.35, 43.85], [-8.77, 0.35, 41.06], [-1.65, 4.78, 39.77], [-8.78, 0.33, 36.62], [-1.65, 4.77, 35.33], [-1.65, 4.79, 32.54], [-8.79, 0.33, 31.19], [-6.12, 3.26, 53.68], [-8.31, 2.57, 52.39], [-8.31, 2.57, 49.6], [-6.11, 3.27, 48.3], [-8.3, 2.58, 45.15], [-6.11, 3.28, 43.85], [-6.11, 3.28, 41.06], [-8.31, 2.58, 39.77], [-6.12, 3.26, 36.62], [-8.32, 2.57, 35.31], [-8.34, 2.55, 32.52], [-6.11, 3.28, 31.32]], "relaxed_positions_A": [[-3.89, 2.45, 6.8], [-5.44, 0.88, 7.7], [-3.89, 4.25, 8.01], [-5.44, 1.86, 9.69], [-3.88, 3.37, 10.06], [-5.43, 0.92, 11.69], [-3.88, 4.36, 12.18], [-5.43, 2.68, 13.04], [-3.88, 0.11, 14.37], [-5.43, 1.8, 15.24], [-3.88, 3.48, 15.73], [-5.43, 0.75, 17.35], [-3.88, 4.38, 17.73], [-5.43, 1.64, 19.36], [-3.88, 3.33, 19.85], [-5.43, 5.02, 20.71], [-3.88, 2.45, 22.04], [-5.43, 0.77, 22.91], [-3.88, 4.21, 23.39], [-5.44, 1.77, 25.01], [-3.88, 3.3, 25.4], [-5.43, 0.88, 27.02], [-3.88, 4.29, 27.37], [-5.41, 2.65, 28.34], [-3.89, 7.58, 6.8], [-5.44, 6.01, 7.7], [-3.89, -0.88, 8.01], [-5.44, 6.98, 9.69], [-3.88, -1.76, 10.06], [-5.43, 6.05, 11.69], [-3.88, -0.77, 12.18], [-5.43, -2.45, 13.04], [-3.88, 5.24, 14.37], [-5.43, 6.93, 15.24], [-3.88, -1.64, 15.73], [-5.43, 5.88, 17.35], [-3.88, -0.75, 17.73], [-5.43, 6.77, 19.36], [-3.88, -1.8, 19.85], [-5.43, -0.11, 20.71], [-3.88, 7.58, 22.04], [-5.43, 5.89, 22.91], [-3.88, -0.92, 23.4], [-5.44, 6.91, 25.02], [-3.88, -1.83, 25.41], [-5.44, 6.03, 27.06], [-3.88, -0.86, 27.4], [-5.44, -2.46, 28.39], [-0.79, 2.45, 6.8], [-2.34, 0.88, 7.7], [-0.79, 4.25, 8.01], [-2.33, 1.86, 9.69], [-0.78, 3.37, 10.06], [-2.33, 0.92, 11.69], [-0.78, 4.36, 12.18], [-2.33, 2.68, 13.04], [-0.78, 0.11, 14.37], [-2.33, 1.8, 15.24], [-0.78, 3.48, 15.73], [-2.33, 0.75, 17.35], [-0.78, 4.38, 17.73], [-2.33, 1.64, 19.36], [-0.78, 3.33, 19.85], [-2.33, 5.02, 20.71], [-0.78, 2.45, 22.04], [-2.33, 0.77, 22.91], [-0.78, 4.21, 23.39], [-2.33, 1.77, 25.0], [-0.78, 3.3, 25.4], [-2.33, 0.88, 27.02], [-0.78, 4.29, 27.37], [-2.34, 2.68, 28.3], [-0.79, 7.58, 6.8], [-2.34, 6.01, 7.7], [-0.79, 9.38, 8.01], [-2.33, 6.98, 9.69], [-0.78, 8.5, 10.06], [-2.33, 6.05, 11.69], [-0.78, 9.49, 12.18], [-2.33, 7.81, 13.04], [-0.78, 5.24, 14.37], [-2.33, 6.93, 15.24], [-0.78, 8.61, 15.73], [-2.33, 5.88, 17.35], [-0.78, 9.51, 17.73], [-2.33, 6.77, 19.36], [-0.78, 8.46, 19.85], [-2.33, -0.11, 20.71], [-0.78, 7.58, 22.04], [-2.33, 5.89, 22.91], [-0.78, 9.34, 23.39], [-2.33, 6.91, 25.02], [-0.77, 8.43, 25.41], [-2.33, 6.04, 27.05], [-0.77, 9.4, 27.4], [-2.32, 7.81, 28.38], [-7.0, -2.68, 6.8], [-8.55, -4.25, 7.7], [-7.0, -0.88, 8.01], [-8.54, -3.27, 9.69], [-6.99, -1.76, 10.06], [-8.54, -4.21, 11.69], [-6.99, -0.77, 12.18], [-8.54, -2.45, 13.04], [-6.99, 5.24, 14.37], [-8.54, -3.33, 15.24], [-6.99, -1.64, 15.73], [-8.54, -4.38, 17.35], [-6.99, -0.75, 17.73], [-8.54, -3.48, 19.36], [-6.99, -1.8, 19.85], [-8.54, -0.11, 20.71], [-6.99, -2.68, 22.04], [-8.54, -4.36, 22.91], [-6.99, -0.92, 23.4], [-8.54, -3.35, 25.02], [-6.99, -1.83, 25.41], [-8.54, -4.24, 27.05], [-6.99, -0.86, 27.4], [-8.58, -2.43, 28.36], [-7.0, 2.45, 6.8], [-8.55, 0.88, 7.7], [-7.0, 4.25, 8.01], [-8.54, 1.86, 9.69], [-6.99, 3.37, 10.06], [-8.54, 0.92, 11.69], [-6.99, 4.36, 12.18], [-8.54, 2.68, 13.04], [-6.99, 0.11, 14.37], [-8.54, 1.8, 15.24], [-6.99, 3.48, 15.73], [-8.54, 0.75, 17.35], [-6.99, 4.38, 17.73], [-8.54, 1.64, 19.36], [-6.99, 3.33, 19.85], [-8.54, 5.02, 20.71], [-6.99, 2.45, 22.04], [-8.54, 0.77, 22.91], [-6.99, 4.21, 23.39], [-8.54, 1.78, 25.02], [-6.99, 3.3, 25.41], [-8.54, 0.9, 27.05], [-6.98, 4.28, 27.4], [-8.52, 2.68, 28.38], [-2.12, 2.53, 53.84], [-4.31, 1.83, 52.55], [-4.31, 1.83, 49.75], [-2.12, 2.53, 48.46], [-4.31, 1.84, 45.31], [-2.11, 2.54, 44.01], [-2.11, 2.54, 41.22], [-4.31, 1.84, 39.93], [-2.12, 2.53, 36.77], [-4.32, 1.83, 35.49], [-4.33, 1.82, 32.72], [-2.1, 2.52, 31.53], [-4.78, -0.4, 53.84], [-6.97, -1.1, 52.55], [-6.98, -1.1, 49.75], [-4.78, -0.4, 48.46], [-6.97, -1.09, 45.31], [-4.77, -0.39, 44.01], [-4.77, -0.39, 41.22], [-6.97, -1.09, 39.93], [-4.78, -0.4, 36.77], [-6.97, -1.1, 35.46], [-6.97, -1.09, 32.65], [-4.78, -0.37, 31.32], [-0.79, 9.12, 53.84], [-2.98, 8.43, 52.55], [-2.98, 8.43, 49.75], [-0.78, 9.13, 48.46], [-2.98, 8.44, 45.31], [-0.78, 9.14, 44.01], [-0.78, 9.14, 41.22], [-2.98, 8.44, 39.93], [-0.79, 9.12, 36.77], [-2.99, 8.43, 35.45], [-3.0, 8.43, 32.62], [-0.79, 9.17, 31.37], [-7.44, -3.33, 53.84], [-0.32, 1.1, 52.55], [-0.32, 1.1, 49.75], [-7.44, -3.33, 48.46], [-0.31, 1.11, 45.31], [-7.43, -3.32, 44.01], [-7.43, -3.32, 41.22], [-0.32, 1.11, 39.93], [-7.44, -3.33, 36.77], [-0.31, 1.1, 35.5], [-0.28, 1.08, 32.75], [-7.42, -3.37, 31.42], [-3.45, 6.19, 53.84], [-5.64, 5.5, 52.55], [-5.64, 5.5, 49.75], [-3.45, 6.2, 48.46], [-5.64, 5.51, 45.31], [-3.44, 6.21, 44.01], [-3.44, 6.21, 41.22], [-5.64, 5.51, 39.93], [-3.45, 6.19, 36.77], [-5.64, 5.5, 35.51], [-5.62, 5.51, 32.76], [-3.46, 6.15, 31.37], [-8.77, 0.33, 53.84], [-1.65, 4.76, 52.55], [-1.65, 4.76, 49.75], [-8.77, 0.34, 48.46], [-1.64, 4.77, 45.31], [-8.76, 0.35, 44.01], [-8.77, 0.34, 41.22], [-1.65, 4.77, 39.93], [-8.77, 0.33, 36.77], [-1.65, 4.77, 35.49], [-1.64, 4.79, 32.71], [-8.78, 0.32, 31.34], [-6.11, 3.26, 53.84], [-8.31, 2.57, 52.55], [-8.31, 2.57, 49.75], [-6.11, 3.27, 48.46], [-8.3, 2.58, 45.31], [-6.1, 3.28, 44.01], [-6.1, 3.28, 41.22], [-8.3, 2.58, 39.93], [-6.11, 3.26, 36.77], [-8.31, 2.56, 35.47], [-8.35, 2.56, 32.67], [-6.13, 3.29, 31.48]], "largest_force_eV_per_A": 0.065}, "run_times": ["structure search with the learned potential PET-MAD and D3 (228 atoms): 343 s on 16 vCPUs (AMD EPYC).", "r²SCAN+rVV10 potentials and edges of a bulk crystal in our DFT code, 2 runs (8 to 16 atoms): 4 to 8 s each on 16 vCPUs (AMD EPYC, Intel Xeon).", "HSE06 band edges of a bulk crystal in our DFT code, 2 runs (8 to 16 atoms): 11 to 14 s each on 16 vCPUs (AMD EPYC, Intel Xeon).", "r²SCAN+rVV10 relaxation of a slab in our DFT code, 3 runs (84 to 228 atoms): 58 to 1,277 s each on 16 vCPUs (AMD EPYC, Intel Xeon).", "r²SCAN+rVV10 single point of a slab in our DFT code, 3 runs (84 to 228 atoms): 84 to 497 s each on 16 vCPUs (AMD EPYC, Intel Xeon)."]}